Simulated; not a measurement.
{"formula": "Nb4SiBi2", "space_group": "I4/mcm", "property": "plasma frequency and Fermi velocity", "method": {"name": "r²SCAN", "program": "The DFT code and BoltzTraP2 26.3.1", "known_error": "In our tests on 28 metals, its plasma frequencies missed the measured ones by 13% in the median and were mostly too high, most of all in the magnets Fe and FeSn, at 1.7 and 2.6 times the measured."}, "notes": ["BoltzTraP2 interpolated the bands from 210 irreducible k-points. The sums over the Fermi surface are at 300 K, without spin–orbit coupling. The plasma frequency is Drude's, unscreened. All electrons are taken to have one mean free path λ, which isn't calculated. Correlations that make electrons heavier are left out."], "values": {"plasma_frequency_eV": 3.11, "rms_fermi_velocity_1e5_m_per_s": 3.45, "resistivity_times_mean_free_path_1e-16_ohm_m2": 19.3, "lowest_plasma_frequency_eV": 2.55, "highest_plasma_frequency_eV": 4.0, "resistivity_times_mean_free_path_along_best_axis_1e-16_ohm_m2": 12.8, "resistivity_times_mean_free_path_along_worst_axis_1e-16_ohm_m2": 25.9}, "structure": {"cell": {"a": 10.652, "c": 4.933}, "sites": [["Nb", "16k", 0.0846, 0.1992, 0], ["Si", "4a", 0, 0, 0.25], ["Bi", "8h", 0.1374, 0.6374, 0]], "relaxed_in": "r²SCAN", "starting_structure": "a guess, made by putting other elements into another crystal's structure, and relaxing or resizing it with learned potentials"}, "ground_state": {"method": "r²SCAN", "program": "dft", "energy_above_hull_meV_per_atom": 0, "magnetic_order": "none"}, "notes_on_the_results": {"notes": ["The plasma frequency is 2.55 eV in the ab plane and 4.00 along c, with a root mean square of 3.11. On their own k-mesh, these sums have 0.62 states per eV and atom at the Fermi level.", "The resistivity times λ is 25.9 × 10⁻¹⁶ Ω m² in the ab plane and 12.8 along c, with a harmonic mean of 19.3."]}, "run_times": {"this_property": ["r²SCAN single point with band energies, 5 runs (14 atoms, 160 k-points): from 8 s (bands at 42 k-points) to 25 s (bands at 320 k-points) on 16 vCPUs (AMD EPYC), summing to 79 s.", "BoltzTraP2, band interpolation and Boltzmann transport, 3 runs (14 atoms, 6 bands): from 3 s (210 irreducible k-points) to 4 s (110 irreducible k-points) on 4 vCPUs (Intel Xeon), summing to 11 s.", "Together these used 22 vCPU-minutes."]}}